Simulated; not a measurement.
{"formula": "Ba3Ho2WO9", "space_group": "P-3m1", "property": "refractive index and optical absorption", "method": {"name": "r²SCAN by independent particles, moved to HSE06's gap, without excitons, local fields, phonons or spin–orbit coupling", "program": "our DFT code", "known_error": "We have no test with 4f electrons held in the core, and in our tests on 54 other crystals with direct gaps over 1.2 eV, it missed the refractive index measured below the gap by 3% on average."}, "notes": ["If p, d or f levels of W form a band edge, spin–orbit coupling mixes them, which can brighten a weak or forbidden transition, though not one that parity forbids. The 4f electrons of Ho are held in the core, so every transition from or to them is missing, and the real crystal can absorb light below these onsets.", "The onsets share the error of HSE06's gap. In our tests on 25 oxides of early transition metals to which it gave 2 to 4 eV, HSE06 missed the measured gap, mostly an edge of absorption, by 0.4 eV on average, and was usually too wide.", "The remaining notes are on the crystal's structure and ground state.", "Ho is calculated as trivalent, with its 4f electrons held in the core, so their moment and levels are left out. Its PAW file is pslibrary's, regenerated with an added f projector that was set by agreement with VASP.", "The gap in r²SCAN is usually too narrow, but the 4f levels that are left out, above all Pr's and Tb's, can really lie inside a wide gap, and make the real one narrower still.", "The ground state's values with spin–orbit coupling are our DFT code's without it, plus the changes that VASP finds in r²SCAN, since our DFT code can't add it with our PAW files that hold 4f electrons in the core."], "caution": "Some of these results are doubtful; see the notes after them.", "values": {"refractive_index_at_long_wavelengths": 2.04, "electronic_permittivity": 4.17, "refractive_index_at_589_nm": 2.09, "refractive_index_at_589_nm_by_polarisation": {"across c": 2.09, "along c": 2.1}, "birefringence_at_long_wavelengths": 0.003, "birefringence_at_589_nm": 0.004, "abbe_number": 28, "onset_of_direct_absorption_at_1_per_μm_eV": 4.13, "onset_above_band_gap_eV": 0.26, "onset_of_direct_absorption_at_10_per_μm_eV": 4.59, "direct_absorption_at_589_nm_per_μm": 0, "efficiency_of_an_ideal_solar_cell_0.5_μm_thick_by_direct_absorption_percent": 0.0}, "structure": {"cell": {"a": 6.02, "c": 7.353}, "sites": [["Ba", "1a", 0, 0, 0], ["Ba", "2d", "1/3", "2/3", 0.3146], ["Ho", "2d", "1/3", "2/3", 0.8294], ["W", "1b", 0, 0, 0.5], ["O", "3e", 0.5, 0, 0], ["O", "6i", 0.1517, 0.8483, 0.6499]], "relaxed_in": "r²SCAN", "starting_structure": "a guess, made by putting other elements into another crystal's structure, and relaxing or resizing it with learned potentials"}, "ground_state": {"method": "r²SCAN", "program": "our DFT code", "energy_above_hull_meV_per_atom": 0, "magnetic_order_without_4f_moments": "none"}, "notes_on_the_results": {"notes": ["Every transition is moved up by 0.95 eV, which makes the least direct gap 3.94 eV, as in HSE06. The band gap in HSE06 is 3.87 eV, and without phonons nothing is absorbed between the two.", "The transition across r²SCAN's least direct gap, at Γ, is forbidden or nearly so: its Kane energy 2|p|²/m is under 0.01 eV. The first transition at that point whose mean Kane energy is 1 eV or more lies 1.15 eV higher.", "The polarisations' onsets lie close together: their spread, from where one reaches 1 per μm to where all do, is 0.08 eV.", "Up to 11 eV, the mean ε₂, smoothed by 0.1 eV, has peaks of 5.9 at 5.8 eV, 5.8 at 8.3 eV and 4.7 at 10.7 eV.", "Spin–orbit coupling, which is left out, narrows the least direct gap by an estimated 0.09 eV, and may move the onsets by as much."]}, "run_times": {"this_property": ["Our DFT code, HSE06 single point with band energies (15 atoms, 36 k-points, bands at 2 k-points): 47 s on 16 vCPUs (Intel Xeon).", "Our DFT code, r²SCAN single point with independent-particle optics (15 atoms, 100 k-points, 139 bands, k·p interpolation between the k-points): 79 s on 4 vCPUs (Intel Xeon).", "Our DFT code, r²SCAN single point with independent-particle optics (15 atoms, 100 k-points, 1 k-point for the optics, 55 empty bands): 20 s on 4 vCPUs (Intel Xeon).", "Together these used 19 vCPU-minutes."]}}